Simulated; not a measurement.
{"material": "I-42m Cu₂ZnGeSe₄(101) on I222 Ag₂BaSnSe₄(001)", "family": "junctions of semiconductors and insulators", "design": {"substrate": "Ag2BaSnSe4", "film": "Cu2ZnGeSe4", "fit": 1}, "method": "One abrupt interface between two stoichiometric slabs in vacuum, at 0 K, with the film strained to the substrate. Indices are on the axes of each space group's standard setting. Each crystal was relaxed beforehand in r²SCAN+rVV10 in VASP. The learned potential PET-MAD ranked its faces and endings, and with D3 chose the arrangement, and but for magnetic metals and some other magnets set the film's thinning and inner displacements and each slab's far face, which DFT holds as they are. r²SCAN+rVV10 in our DFT code (PAW, 480 eV, dipole correction) relaxed up to 6 Å on each side of the interface, and the same atoms of each slab alone, for up to three pairs of endings. The values are those of the pair with the highest work of separation less the cost of its two cuts, which is the potential's less what the bare slabs gain in DFT. Band edges are those of the unstrained bulk crystals in HSE06, plus any spin–orbit shift from r²SCAN in VASP, lined up by the atoms' potentials in each slab's middle, and followed to the interface along any field there.", "check_against_measurements": {"summary": "The valence offsets were compared with published measurements on 103 pairs, whatever face was measured, and the conduction offsets on 40, many of them derived from measured gaps. They were 0.91 and 0.93 eV off (root mean square). Half of the valence offsets were within 0.38 eV, but 19 missed by over 1 eV, and the worst by 3.9 eV. Sorted afterwards, those with a face that is said to be made neutral by a partly filled plane, or with a warning of a field, did no better than predicting no change, and those with a gap of over 6 eV were about 1.2 eV off. The work and the dipole are unchecked. About a fifth of the library was added after this comparison: most of its magnets, ordered alloys and semimetals, every crystal of over 24 atoms, and those with Pr, Nd or a noble gas.", "properties": {"valence offset": {"bar": "missed, with a mean error in a change of 0.92 eV, against a bar of 0.35 and 1.76 for predicting no change", "least_change_taken_as_resolved": "0.95 eV"}, "conduction offset": {"bar": "missed, with a mean error in a change of 0.70 eV, against a bar of 0.35 and 1.42 for predicting no change", "least_change_taken_as_resolved": "0.95 eV"}}}, "known_limit": "Our DFT code often warns that a k-mesh, which is shifted off Γ, lacks the crystal's symmetry. For 107 bulk crystals with that warning, the HSE06 gaps were within 0.1 eV of VASP's. Its effect on the slabs is untested.", "warnings": ["Nothing tests how far the two crystals would react in time, or whether this interface could be grown. Other faces, endings or oxygen contents can give very different values."], "caution": "Some of these results are doubtful; see the notes after them.", "substrate": {"formula": "Ag2BaSnSe4", "space_group": "I222", "lattice_lengths_A": [7.139, 7.479, 8.349], "face": "(001)", "cells_in_the_ending": 1, "outer_planes_before_relaxing": "AgSe₂, BaSn at 1.5 Å, AgSe₂ at 3.0 Å", "on_the_relaxed_bare_face": "each element's outermost atom lies at a depth of 0.0 Å for Se, 0.2 Å for Ag, 1.3 Å for Sn and 1.6 Å for Ba", "hse06_gap_eV": 0.87, "r2scan_rvv10_gap_without_spin_orbit_coupling_eV": 0.39, "spin_orbit_coupling_included": true, "bare_ionisation_energy_eV": 4.88, "bare_electron_affinity_eV": 4.01}, "film": {"formula": "Cu2ZnGeSe4", "space_group": "I-42m", "lattice_lengths_A": [5.562, 5.562, 11.136], "face": "(101)", "cells_in_the_ending": 1, "outer_planes_before_relaxing": "Cu, Se at 0.6 Å, Zn at 1.2 Å, Se at 1.9 Å", "on_the_relaxed_bare_face": "each element's outermost atom lies at a depth of 0.0 Å for Se, 0.8 Å for Cu, 1.4 Å for Zn and 3.6 Å for Ge", "note": "The lattice lengths are the unstrained crystal's, and the bare levels the strained film's.", "hse06_gap_eV": 0.8, "r2scan_rvv10_gap_without_spin_orbit_coupling_eV": 0.11, "spin_orbit_coupling_included": true, "bare_ionisation_energy_eV": 5.67, "bare_electron_affinity_eV": 4.87}, "fit": "3 cells of Cu₂ZnGeSe₄(101) on 2 of Ag₂BaSnSe₄(001), with [11-1] along [100], in 106.8 Å² and 216 atoms; the film is strained by +4.7% and −1.8% in the plane and −0.9% along its normal", "values": {"valence_offset_eV": -0.62, "conduction_offset_eV": -0.7, "work_of_separation_J_per_m2": 0.57, "shortest_distance_across_A": 2.33, "interface_dipole_eV": 0.17, "alignment": "staggered (type II), with the lower conduction edge in Cu₂ZnGeSe₄ and the higher valence edge in Ag₂BaSnSe₄"}, "standard_errors": {"valence_offset_eV": 0.2, "conduction_offset_eV": 0.2, "interface_dipole_eV": 0.2}, "definitions": {"valence_offset_eV": "The film's valence edge less the substrate's.", "conduction_offset_eV": "The film's conduction edge less the substrate's.", "work_of_separation_J_per_m2": "The energy to part the interface into two relaxed slabs, with the film still strained.", "shortest_distance_across_A": "The shortest distance between an atom of the substrate and one of the film.", "interface_dipole_eV": "How far joining raises the film's levels against the substrate's, from where a common vacuum level puts them.", "standard_errors": "Rough allowances for tied endings, a field in a slab, charge in r²SCAN's bands or a semimetal's gap on the k-mesh. They aren't statistical, and leave out the method's own error."}, "search": ["the learned potential PET-MAD, with D3's dispersion, relaxed 32 placings of 2 pairs of endings, and has a work of separation of 0.58 J/m² for this one", "Ag₂BaSnSe₄ ends, before relaxing and in one cell of its face, in AgSe₂, BaSn at 1.5 Å, AgSe₂ at 3.0 Å", "Cu₂ZnGeSe₄ ends, before relaxing and in one cell of its face, in Cu, Se at 0.6 Å, Zn at 1.2 Å, Se at 1.9 Å"], "other_endings": ["in the same DFT with Cu₂ZnGeSe₄ ending in Se, Ge at 0.6 Å, Se at 1.2 Å, Cu at 1.8 Å, which ranks 0.15 J/m² behind: valence offset −0.35 eV, conduction offset −0.42 eV, dipole +0.46 eV and work of separation 0.42 J/m², with a bare ionisation energy of 5.69 eV for Cu₂ZnGeSe₄ and Se–Se nearest across (its joined cell's furthest atom, of Ag, moved 0.96 Å; less sure, for charge in r²SCAN's own bands)"], "bonding": "shortest distance across 2.33 Å (Cu–Se, the film's atom first); contacts within 1.17 times their covalent radii and 0.7 Å of both atoms' shortest: Cu–Se 3.7 per nm² at 2.33–2.52 Å, Zn–Se 0.9 per nm² at 2.53 Å, Cu–Ag 0.9 per nm² at 2.73 Å, Se–Ag 1.9 per nm² at 2.73–2.75 Å, Se–Ba 1.9 per nm² at 3.40–3.66 Å", "structure": {"cell_A": [[7.139, 0.0, 0.0], [0.0, 14.957, 0.0], [0.0, 0.0, 64.0]], "symbols": "Ag Se Se Ba Sn Se Se Ag Ag Se Se Ba Sn Se Se Ag Ag Se Se Ba Sn Se Se Ag Ag Se Se Ba Sn Se Se Ag Ag Se Se Ba Sn Se Se Ag Ag Se Se Ba Sn Se Se Ag Ag Se Se Ba Sn Se Se Ag Ag Se Se Ba Sn Se Se Ag Ag Se Se Ba Sn Se Se Ag Ag Se Se Ba Sn Se Se Ag Ag Se Se Ba Sn Se Se Ag Ag Se Se Ba Sn Se Se Ag Se Ge Se Cu Se Zn Se Cu Se Ge Se Cu Se Zn Se Cu Se Ge Se Cu Se Zn Se Cu Se Ge Se Cu Se Zn Se Cu Se Ge Se Cu Se Zn Se Cu Se Ge Se Cu Se Zn Se Cu Se Ge Se Cu Se Zn Se Cu Se Ge Se Cu Se Zn Se Cu Se Ge Se Cu Se Zn Se Cu Se Ge Se Cu Se Zn Se Cu Se Ge Se Cu Se Zn Se Cu Se Ge Se Cu Se Zn Se Cu Se Ge Se Cu Se Zn Se Cu Se Ge Se Cu Se Zn Se Cu Se Ge Se Cu Se Zn Se Cu", "substrate_atoms": 96, "positions_from_the_learned_potential_A": [[7.13, 0.02, 7.67], [5.14, 1.5, 7.52], [1.98, 6.0, 7.51], [7.14, 3.74, 9.13], [3.56, 0.01, 8.84], [4.99, 6.0, 10.38], [2.14, 1.49, 10.4], [0.0, 0.0, 10.59], [3.57, 3.75, 11.63], [1.46, 5.24, 11.72], [5.68, 2.24, 11.72], [3.57, 0.0, 13.16], [0.0, 3.74, 13.16], [1.46, 2.26, 14.61], [5.67, 5.22, 14.61], [3.57, 3.74, 14.65], [0.0, 0.0, 15.84], [5.03, 1.48, 15.88], [2.1, 6.0, 15.88], [0.0, 3.74, 17.33], [3.57, 0.0, 17.33], [5.03, 6.0, 18.78], [2.1, 1.48, 18.78], [0.0, 0.0, 18.82], [3.57, 3.74, 20.01], [1.46, 5.22, 20.05], [5.67, 2.26, 20.05], [3.57, 0.0, 21.51], [0.0, 3.74, 21.51], [1.46, 2.26, 22.96], [5.67, 5.22, 22.96], [3.57, 3.74, 23.0], [0.0, 7.48, 24.19], [5.03, 1.48, 24.23], [2.1, 6.0, 24.23], [0.0, 3.74, 25.68], [3.57, 0.0, 25.68], [5.12, 6.02, 27.07], [2.11, 1.46, 27.15], [7.11, 0.01, 27.26], [3.87, 3.67, 28.32], [1.78, 5.23, 27.97], [6.0, 2.3, 28.73], [3.23, 14.93, 29.89], [0.43, 4.08, 29.77], [2.38, 2.99, 31.08], [6.34, 6.07, 30.81], [4.53, 4.31, 31.32], [7.13, 7.49, 7.67], [5.14, 8.98, 7.52], [1.98, 13.48, 7.51], [7.14, 11.22, 9.13], [3.56, 7.49, 8.84], [4.99, 13.48, 10.38], [2.14, 8.97, 10.4], [0.0, 7.48, 10.59], [3.57, 11.23, 11.63], [1.46, 12.72, 11.72], [5.68, 9.72, 11.72], [3.57, 7.48, 13.16], [0.0, 11.22, 13.16], [1.46, 9.74, 14.61], [5.67, 12.7, 14.61], [3.57, 11.22, 14.65], [0.0, 7.48, 15.84], [5.03, 8.96, 15.88], [2.1, 13.48, 15.88], [0.0, 11.22, 17.33], [3.57, 7.48, 17.33], [5.03, 13.48, 18.78], [2.1, 8.96, 18.78], [0.0, 7.48, 18.82], [3.57, 11.22, 20.01], [1.46, 12.7, 20.05], [5.67, 9.74, 20.05], [3.57, 7.48, 21.51], [0.0, 11.22, 21.51], [1.46, 9.74, 22.96], [5.67, 12.7, 22.96], [3.57, 11.22, 23.0], [0.0, 0.0, 24.19], [5.03, 8.96, 24.23], [2.1, 13.48, 24.23], [0.0, 11.22, 25.68], [3.57, 7.48, 25.68], [4.98, 13.52, 27.22], [2.15, 9.03, 27.13], [0.07, 7.51, 27.19], [3.54, 11.31, 28.67], [1.27, 12.6, 28.59], [5.61, 9.66, 28.33], [3.56, 7.43, 29.68], [6.85, 11.12, 29.99], [0.81, 9.65, 31.8], [4.89, 12.41, 31.02], [3.36, 10.41, 31.76], [5.66, 14.54, 56.49], [2.86, 9.54, 55.41], [4.4, 11.3, 55.56], [6.63, 10.71, 54.84], [3.25, 7.64, 54.11], [3.31, 12.28, 53.56], [4.47, 14.31, 52.89], [2.01, 8.74, 52.33], [3.24, 10.7, 51.64], [5.55, 10.21, 51.06], [6.79, 12.19, 50.48], [1.94, 11.71, 49.86], [5.53, 8.69, 49.2], [5.55, 13.2, 48.6], [2.04, 10.25, 47.97], [4.33, 9.72, 47.39], [5.58, 11.65, 46.68], [0.79, 11.2, 46.13], [4.41, 8.2, 45.55], [4.31, 12.71, 44.92], [5.53, 14.67, 44.26], [3.16, 9.21, 43.67], [4.41, 11.24, 43.03], [6.71, 10.72, 42.46], [3.2, 7.66, 41.75], [3.17, 12.2, 41.2], [4.4, 14.18, 40.61], [1.93, 8.72, 39.99], [3.14, 10.68, 39.33], [5.54, 10.21, 38.73], [6.79, 12.24, 38.1], [1.91, 11.6, 37.47], [3.14, 13.58, 36.88], [5.46, 13.12, 36.34], [1.94, 10.15, 35.57], [4.2, 9.53, 34.89], [5.45, 11.62, 34.51], [3.14, 6.65, 34.27], [4.36, 8.16, 32.9], [3.79, 12.67, 33.26], [3.28, 4.56, 56.49], [0.48, 14.53, 55.41], [2.02, 1.33, 55.56], [4.26, 0.74, 54.84], [0.87, 12.63, 54.11], [0.93, 2.3, 53.56], [2.09, 4.34, 52.89], [6.77, 13.73, 52.33], [0.86, 0.73, 51.64], [3.17, 0.23, 51.06], [4.41, 2.22, 50.48], [6.7, 1.74, 49.86], [3.15, 13.68, 49.2], [3.17, 3.23, 48.6], [6.8, 0.28, 47.97], [1.95, 14.71, 47.39], [3.2, 1.68, 46.68], [5.55, 1.23, 46.13], [2.03, 13.19, 45.55], [1.94, 2.73, 44.92], [3.15, 4.7, 44.26], [0.79, 14.2, 43.67], [2.03, 1.27, 43.03], [4.33, 0.74, 42.46], [0.82, 12.65, 41.75], [0.79, 2.22, 41.2], [2.02, 4.21, 40.61], [6.69, 13.7, 39.99], [0.76, 0.71, 39.33], [3.16, 0.23, 38.73], [4.41, 2.27, 38.1], [6.67, 1.66, 37.46], [0.73, 3.68, 36.86], [3.05, 3.25, 36.36], [6.77, 0.04, 35.68], [2.03, 14.32, 34.91], [2.91, 1.62, 34.62], [0.72, 11.33, 33.67], [1.67, 13.4, 32.79], [1.42, 2.69, 33.19], [0.9, 9.55, 56.49], [5.24, 4.56, 55.41], [6.78, 6.32, 55.56], [1.88, 5.72, 54.84], [5.63, 2.65, 54.11], [5.69, 7.29, 53.56], [6.85, 9.32, 52.89], [4.39, 3.76, 52.33], [5.62, 5.71, 51.64], [0.8, 5.22, 51.06], [2.03, 7.21, 50.48], [4.32, 6.72, 49.86], [0.77, 3.71, 49.2], [0.79, 8.21, 48.6], [4.42, 5.26, 47.97], [6.71, 4.74, 47.39], [0.82, 6.67, 46.68], [3.17, 6.22, 46.13], [6.79, 3.22, 45.55], [6.69, 7.72, 44.92], [0.77, 9.69, 44.26], [5.54, 4.22, 43.67], [6.79, 6.26, 43.03], [1.95, 5.73, 42.46], [5.58, 2.68, 41.75], [5.55, 7.21, 41.2], [6.78, 9.2, 40.61], [4.31, 3.73, 39.99], [5.52, 5.7, 39.33], [0.78, 5.22, 38.73], [2.03, 7.25, 38.1], [4.3, 6.67, 37.45], [5.51, 8.66, 36.8], [0.7, 8.19, 36.27], [4.42, 5.11, 35.63], [6.87, 4.44, 34.82], [0.71, 6.65, 34.39], [5.33, 1.46, 34.42], [6.27, 3.02, 33.02], [6.69, 7.71, 32.59]], "relaxed_positions_A": [[7.13, 0.02, 7.67], [5.14, 1.5, 7.52], [1.98, 6.0, 7.51], [7.14, 3.74, 9.13], [3.56, 0.01, 8.84], [4.99, 6.0, 10.38], [2.14, 1.49, 10.4], [0.0, 0.0, 10.59], [3.57, 3.75, 11.63], [1.46, 5.24, 11.72], [5.68, 2.24, 11.72], [3.57, 0.0, 13.16], [0.0, 3.74, 13.16], [1.46, 2.26, 14.61], [5.67, 5.22, 14.61], [3.57, 3.74, 14.65], [0.0, 0.0, 15.84], [5.03, 1.48, 15.88], [2.1, 6.0, 15.88], [0.0, 3.74, 17.33], [3.57, 0.0, 17.33], [5.03, 6.0, 18.78], [2.1, 1.48, 18.78], [0.0, 0.0, 18.82], [3.57, 3.74, 20.01], [1.46, 5.22, 20.05], [5.67, 2.26, 20.05], [3.57, 0.0, 21.51], [0.0, 3.74, 21.51], [1.46, 2.26, 22.96], [5.67, 5.22, 22.96], [3.57, 3.74, 23.0], [0.0, 7.48, 24.19], [5.03, 1.48, 24.23], [2.1, 6.0, 24.23], [0.0, 3.74, 25.68], [3.57, 0.0, 25.68], [5.14, 6.03, 27.06], [2.11, 1.47, 27.13], [7.12, 0.01, 27.24], [3.9, 3.68, 28.35], [1.79, 5.21, 27.97], [6.02, 2.3, 28.76], [3.25, 14.95, 29.87], [0.42, 4.09, 29.78], [2.38, 3.0, 31.08], [6.32, 6.08, 30.82], [4.53, 4.29, 31.32], [7.13, 7.49, 7.67], [5.14, 8.98, 7.52], [1.98, 13.48, 7.51], [7.14, 11.22, 9.13], [3.56, 7.49, 8.84], [4.99, 13.48, 10.38], [2.14, 8.97, 10.4], [0.0, 7.48, 10.59], [3.57, 11.23, 11.63], [1.46, 12.72, 11.72], [5.68, 9.72, 11.72], [3.57, 7.48, 13.16], [0.0, 11.22, 13.16], [1.46, 9.74, 14.61], [5.67, 12.7, 14.61], [3.57, 11.22, 14.65], [0.0, 7.48, 15.84], [5.03, 8.96, 15.88], [2.1, 13.48, 15.88], [0.0, 11.22, 17.33], [3.57, 7.48, 17.33], [5.03, 13.48, 18.78], [2.1, 8.96, 18.78], [0.0, 7.48, 18.82], [3.57, 11.22, 20.01], [1.46, 12.7, 20.05], [5.67, 9.74, 20.05], [3.57, 7.48, 21.51], [0.0, 11.22, 21.51], [1.46, 9.74, 22.96], [5.67, 12.7, 22.96], [3.57, 11.22, 23.0], [0.0, 0.0, 24.19], [5.03, 8.96, 24.23], [2.1, 13.48, 24.23], [0.0, 11.22, 25.68], [3.57, 7.48, 25.68], [4.99, 13.53, 27.22], [2.15, 9.04, 27.11], [0.08, 7.52, 27.16], [3.55, 11.3, 28.68], [1.29, 12.59, 28.59], [5.62, 9.68, 28.37], [3.54, 7.43, 29.68], [6.88, 11.15, 30.0], [0.84, 9.64, 31.8], [4.94, 12.46, 31.04], [3.39, 10.45, 31.74], [5.64, 14.51, 56.49], [2.85, 9.52, 55.42], [4.39, 11.28, 55.57], [6.62, 10.68, 54.85], [3.24, 7.62, 54.12], [3.3, 12.25, 53.57], [4.46, 14.28, 52.9], [2.0, 8.72, 52.34], [3.23, 10.67, 51.65], [5.54, 10.18, 51.07], [6.78, 12.17, 50.49], [1.93, 11.68, 49.87], [5.52, 8.67, 49.21], [5.54, 13.18, 48.61], [2.03, 10.22, 47.98], [4.32, 9.7, 47.4], [5.57, 11.63, 46.69], [0.78, 11.18, 46.14], [4.4, 8.18, 45.56], [4.3, 12.68, 44.93], [5.52, 14.65, 44.27], [3.15, 9.18, 43.68], [4.4, 11.22, 43.04], [6.69, 10.69, 42.47], [3.19, 7.64, 41.76], [3.16, 12.17, 41.21], [4.39, 14.16, 40.62], [1.92, 8.69, 40.0], [3.13, 10.66, 39.34], [5.53, 10.18, 38.74], [6.78, 12.21, 38.11], [1.9, 11.59, 37.48], [3.12, 13.57, 36.88], [5.44, 13.11, 36.36], [1.95, 10.13, 35.58], [4.21, 9.55, 34.89], [5.46, 11.62, 34.51], [3.15, 6.64, 34.25], [4.36, 8.18, 32.9], [3.79, 12.67, 33.28], [3.27, 4.54, 56.49], [0.47, 14.5, 55.42], [2.01, 1.31, 55.57], [4.24, 0.71, 54.85], [0.86, 12.6, 54.12], [0.92, 2.28, 53.57], [2.08, 4.31, 52.9], [6.75, 13.7, 52.34], [0.85, 0.7, 51.65], [3.16, 0.21, 51.07], [4.4, 2.2, 50.49], [6.69, 1.71, 49.87], [3.14, 13.65, 49.21], [3.16, 3.2, 48.61], [6.79, 0.25, 47.98], [1.94, 14.68, 47.4], [3.19, 1.66, 46.69], [5.54, 1.2, 46.14], [2.02, 13.16, 45.56], [1.92, 2.71, 44.93], [3.14, 4.68, 44.27], [0.77, 14.17, 43.68], [2.02, 1.25, 43.04], [4.32, 0.72, 42.47], [0.81, 12.62, 41.76], [0.78, 2.2, 41.21], [2.01, 4.19, 40.62], [6.68, 13.68, 40.0], [0.75, 0.69, 39.34], [3.15, 0.21, 38.74], [4.4, 2.24, 38.11], [6.68, 1.66, 37.48], [0.7, 3.67, 36.84], [3.04, 3.23, 36.37], [6.77, 0.03, 35.71], [1.97, 14.32, 34.93], [2.9, 1.6, 34.63], [0.76, 11.33, 33.67], [1.68, 13.4, 32.79], [1.42, 2.64, 33.18], [0.89, 9.52, 56.49], [5.23, 4.53, 55.42], [6.77, 6.29, 55.57], [1.86, 5.7, 54.85], [5.62, 2.63, 54.12], [5.68, 7.26, 53.57], [6.84, 9.3, 52.9], [4.38, 3.73, 52.34], [5.61, 5.69, 51.65], [0.78, 5.19, 51.07], [2.02, 7.18, 50.49], [4.31, 6.7, 49.87], [0.76, 3.68, 49.21], [0.78, 8.19, 48.61], [4.41, 5.24, 47.98], [6.7, 4.71, 47.4], [0.81, 6.64, 46.69], [3.16, 6.19, 46.14], [6.78, 3.19, 45.56], [6.68, 7.69, 44.93], [0.76, 9.66, 44.27], [5.53, 4.2, 43.68], [6.78, 6.23, 43.04], [1.94, 5.71, 42.47], [5.57, 2.65, 41.76], [5.54, 7.19, 41.21], [6.77, 9.17, 40.62], [4.3, 3.7, 40.0], [5.51, 5.67, 39.34], [0.77, 5.19, 38.74], [2.02, 7.23, 38.11], [4.31, 6.67, 37.49], [5.5, 8.64, 36.8], [0.7, 8.17, 36.27], [4.41, 5.11, 35.65], [6.78, 4.49, 34.84], [0.71, 6.64, 34.38], [5.32, 1.45, 34.43], [6.28, 3.02, 33.03], [6.7, 7.72, 32.58]], "largest_force_eV_per_A": 0.042}, "notes_on_the_results": {"warnings": ["In r²SCAN's narrower gaps the two crystals' bands overlap, so charge that passes between them may make the offsets too small."]}, "run_times": ["structure search with the learned potential PET-MAD and D3 (216 atoms): 508 s on 16 vCPUs (AMD EPYC).", "r²SCAN+rVV10 potentials and edges of a bulk crystal in our DFT code, 2 runs (8 atoms): 8 to 9 s each on 16 vCPUs (AMD EPYC, Intel Xeon).", "HSE06 band edges of a bulk crystal in our DFT code, 2 runs (8 atoms): 12 to 16 s each on 16 vCPUs (AMD EPYC).", "r²SCAN+rVV10 relaxation of a slab in our DFT code, 5 runs (96 to 216 atoms): 268 to 1,287 s each on 16 vCPUs (AMD EPYC, Intel Xeon).", "r²SCAN+rVV10 single point of a slab in our DFT code, 2 runs (216 atoms): 406 to 522 s each on 60 vCPUs (AMD EPYC).", "r²SCAN+rVV10 single point of a slab in our DFT code, 3 runs (96 to 120 atoms): 161 to 212 s each on 16 vCPUs (AMD EPYC)."]}